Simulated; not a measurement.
{"property": "wetting of a surface by a metal: the energies of its first pseudomorphic layers", "metal": "Ti", "substrate": "Au(100)", "series": ["Whole layers on Au(100), by the metal", "Whole layers of Ti, by the substrate"], "slab": "The slab was cut from the bulk crystal, and its lowest 2 atoms are held. Its cell has 9 atoms.", "method": "Plane-wave PAW DFT, with a dipole correction, a 17×17 k-mesh and 0.15 eV of Gaussian smearing, from which the energies are extrapolated to none. r²SCAN+rVV10 (cutoff 450 eV) chose the structures. PBEsol (420 eV), rev-vdW-DF2 (420 eV) and RPBE (420 eV) relaxed those again wherever they give a value, with no wider search. Each of these has its own lattice constant. In the DFT code each final energy had a search for lower electronic states with collinear spins, which doesn't try every magnetic order. There is no spin–orbit, zero-point or thermal term, and no vibrations were calculated. The free atom is in each method's lowest state, which needn't be the real atom's.", "search": "Each layer has one atom in the face's smallest cell. It was relaxed from each deep hollow of the best stack so far. Each method then relaxed the best again from a shifted start with no symmetry, while the other places may be saddles. The buried layer began as the first, with its atom and the substrate's top one swapped. The face's smallest cell allows nothing with a longer period, such as a slightly denser or looser layer, a dislocation, a ripple, or an alloy or antiferromagnetic order within a layer, any of which could lie lower. The clean face is unreconstructed too, which favours wetting where the real one reconstructs.", "definitions": "A layer's energy is the best stack's with it less the best without it, for each atom, over the unstrained bulk metal. If the first is negative, a whole layer is lower than large islands on this bare surface, so the metal wets it in equilibrium. If it's positive, this pseudomorphic layer alone doesn't wet.", "known_errors": "This method missed our own mark against measurements. In r²SCAN+rVV10 the first layer's sign gave the observed growth in 29 of 35 pairs, and wrongly said 'wets' in 1 and 'does not wet' in 5, while guessing that metals alone are wetted gets 29. Most of the latter misses are cobalt's. Real growth needn't be in equilibrium, and no nitride or carbide was among those pairs. On twelve of their own faces, metals' layers, which should be zero, were within 0.04 eV of it (about 1% of their cohesive energies). The smallest cell can hold a layer that isn't stable. Growing a stack layer by layer can miss a lower one. ", "layers'_energies_over_the_bulk_metal_eV": {"layer 1": {"r²SCAN+rVV10": 0.0, "PBEsol": 0.19, "rev-vdW-DF2": 0.23, "RPBE": 0.3}, "layer 2": {"r²SCAN+rVV10": -0.43, "PBEsol": -0.56, "rev-vdW-DF2": -0.56, "RPBE": -0.51}, "layer 3": {"r²SCAN+rVV10": 0.13, "PBEsol": 0.12, "rev-vdW-DF2": 0.11, "RPBE": 0.12}}, "agreement_on_the_sign": {"layer 1": "too close to tell, as a value is within 0.04 eV of zero", "layer 2": "all 4 methods agree", "layer 3": "all 4 methods agree"}, "first_layer's_change_of_the_surface_energy_J_per_m2": {"r²SCAN+rVV10": 0.0, "PBEsol": 0.37, "rev-vdW-DF2": 0.43, "RPBE": 0.55}, "first_layer's_binding_against_free_atoms_eV": {"r²SCAN+rVV10": 4.87, "PBEsol": 5.63, "rev-vdW-DF2": 5.16, "RPBE": 4.51}, "first_layer_buried_under_the_substrate's_top_layer_over_lying_on_it_eV": {"r²SCAN+rVV10": -1.2, "PBEsol": -1.32, "rev-vdW-DF2": -1.35, "RPBE": -1.34}, "free_atom's_unpaired_electrons": {"r²SCAN+rVV10": 4.0, "PBEsol": 4.0, "rev-vdW-DF2": 3.5, "RPBE": 3.7}, "bulk_metal_cohesive_energy_eV": {"r²SCAN+rVV10": 4.87, "PBEsol": 5.82, "rev-vdW-DF2": 5.38, "RPBE": 4.81}, "in_r²SCAN+rVV10": {"surface_cell_ang": [[2.9, 0.0], [0.0, 2.9]], "bulk_metal": "hcp, with a = 2.928 Å and c = 4.625 Å", "principal_strains_of_the_layers_percent": {"against fcc (100) at the same volume per atom": [0.1, 0.1]}, "clean_slab": {"work_function_eV": 5.17}, "with 1 layer": {"neighbours_beneath_from_the_first_layer_up": ["4 Au at 2.74 Å, and straight above Au at a depth of 3.94 Å"], "bader_charges_from_the_first_layer_up_e": [0.83], "Hirshfeld_moments_from_the_first_layer_up_muB": [1.95], "top_layer's_d_band_centre_within_-10_to_8_eV_of_the_Fermi_level_eV": 0.82, "work_function_eV": 3.78, "atoms_ang": ["Au 0.000 0.000 2.000", "Au 1.450 1.450 4.050", "Au 0.000 0.000 6.100", "Au 1.450 1.450 8.156", "Au 0.000 0.000 10.209", "Au 1.450 1.450 12.265", "Au 0.000 0.000 14.317", "Au 1.450 1.450 16.376", "Au 0.000 0.000 18.498", "Ti 1.450 1.450 20.320"]}, "with 2 layers": {"neighbours_beneath_from_the_first_layer_up": ["4 Au at 2.82 Å, and straight above Au at a depth of 4.05 Å", "4 Ti at 2.79 Å, and straight above Au at a depth of 3.82 Å"], "Hirshfeld_moments_from_the_first_layer_up_muB": [0.34, -0.87], "top_layer's_d_band_centre_within_-10_to_8_eV_of_the_Fermi_level_eV": 1.18, "work_function_eV": 4.1, "atoms_ang": ["Au 0.000 0.000 2.000", "Au 1.450 1.450 4.050", "Au 0.000 0.000 6.101", "Au 1.450 1.450 8.156", "Au 0.000 0.000 10.210", "Au 1.450 1.450 12.267", "Au 0.000 0.000 14.317", "Au 1.450 1.450 16.377", "Au 0.000 0.000 18.491", "Ti 1.450 1.450 20.431", "Ti 2.900 2.900 22.316"]}, "with 3 layers": {"neighbours_beneath_from_the_first_layer_up": ["4 Au at 2.80 Å, and straight above Au at a depth of 4.03 Å", "4 Ti at 2.89 Å, and straight above Au at a depth of 3.95 Å", "4 Ti at 2.82 Å, and straight above Ti at a depth of 3.98 Å"], "bader_charges_from_the_first_layer_up_e": [0.53, 0.41, -0.25], "Hirshfeld_moments_from_the_first_layer_up_muB": [-0.54, 0.28, -1.09], "top_layer's_d_band_centre_within_-10_to_8_eV_of_the_Fermi_level_eV": 1.2, "work_function_eV": 4.11, "atoms_ang": ["Au 0.000 0.000 2.000", "Au 1.450 1.450 4.050", "Au 0.000 0.000 6.100", "Au 1.450 1.450 8.156", "Au 0.001 0.001 10.210", "Au 1.451 1.451 12.267", "Au 0.001 0.001 14.319", "Au 1.451 1.451 16.376", "Au 0.001 0.001 18.499", "Ti 1.451 1.451 20.410", "Ti 2.901 2.901 22.452", "Ti 4.351 4.351 24.385"]}, "with the buried layer": {"top_atoms_ang": ["Au 0.000 0.000 14.323", "Au 1.450 1.450 16.444", "Ti 0.000 0.000 18.327", "Au 1.450 1.450 20.189"]}}, "run_times": ["r²SCAN+rVV10 relaxation of a bulk metal in the DFT code, 2 runs (1 to 2 atoms): 8 to 12 s each on 8 vCPUs (AMD EPYC).", "r²SCAN+rVV10 relaxation of a clean slab (9 atoms): 78 s on 16 vCPUs (AMD EPYC).", "r²SCAN+rVV10 relaxation of whole layers, with the search for lower states, in the DFT code, 4 runs (10 to 12 atoms): 157 to 409 s each on 8 vCPUs (AMD EPYC, Intel Xeon).", "r²SCAN+rVV10 relaxation of whole layers from a shifted start, with no symmetry, in the DFT code, 8 runs (10 to 12 atoms): 116 to 299 s each on 8 vCPUs (AMD EPYC).", "PBEsol relaxation of a bulk metal in the DFT code, 2 runs (1 to 2 atoms): 7 to 9 s each on 8 vCPUs (AMD EPYC).", "PBEsol relaxation of a clean slab (9 atoms): 11 s on 16 vCPUs (AMD EPYC).", "PBEsol relaxation of whole layers, with the search for lower states, in the DFT code, 4 runs (10 to 12 atoms): 82 to 193 s each on 8 vCPUs (AMD EPYC).", "PBEsol relaxation of whole layers from a shifted start, with no symmetry, in the DFT code, 4 runs (10 to 12 atoms): 68 to 141 s each on 8 vCPUs (AMD EPYC).", "rev-vdW-DF2 relaxation of a bulk metal in the DFT code, 2 runs (1 to 2 atoms): 7 to 9 s each on 8 vCPUs (AMD EPYC).", "rev-vdW-DF2 relaxation of a clean slab (9 atoms): 9 s on 16 vCPUs (AMD EPYC).", "rev-vdW-DF2 relaxation of whole layers, with the search for lower states, in the DFT code, 4 runs (10 to 12 atoms): 81 to 246 s each on 8 vCPUs (AMD EPYC, Intel Xeon).", "rev-vdW-DF2 relaxation of whole layers from a shifted start, with no symmetry, in the DFT code, 4 runs (10 to 12 atoms): 76 to 214 s each on 8 vCPUs (AMD EPYC).", "RPBE relaxation of a bulk metal in the DFT code, 2 runs (1 to 2 atoms): 7 to 9 s each on 8 vCPUs (AMD EPYC).", "RPBE relaxation of a clean slab (9 atoms): 8 s on 16 vCPUs (AMD EPYC).", "RPBE relaxation of whole layers, with the search for lower states, in the DFT code, 4 runs (10 to 12 atoms): 62 to 176 s each on 8 vCPUs (AMD EPYC).", "RPBE relaxation of whole layers from a shifted start, with no symmetry, in the DFT code, 4 runs (10 to 12 atoms): 103 to 148 s each on 8 vCPUs (AMD EPYC).", "r²SCAN+rVV10 single point of a clean slab, with the search for lower states, in the DFT code (9 atoms): 63 s on 16 vCPUs (AMD EPYC).", "r²SCAN+rVV10 states of a free atom in the DFT code (1 atoms): 146 s on 8 vCPUs (AMD EPYC).", "PBEsol single point of a clean slab, with the search for lower states, in the DFT code (9 atoms): 38 s on 16 vCPUs (AMD EPYC).", "PBEsol states of a free atom in the DFT code (1 atoms): 24 s on 8 vCPUs (AMD EPYC).", "rev-vdW-DF2 single point of a clean slab, with the search for lower states, in the DFT code (9 atoms): 39 s on 16 vCPUs (AMD EPYC).", "rev-vdW-DF2 states of a free atom in the DFT code (1 atoms): 72 s on 8 vCPUs (AMD EPYC).", "RPBE single point of a clean slab, with the search for lower states, in the DFT code (9 atoms): 40 s on 16 vCPUs (AMD EPYC).", "RPBE states of a free atom in the DFT code (1 atoms): 65 s on 8 vCPUs (AMD EPYC)."]}